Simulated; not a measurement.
{"series": "Core-level shifts of the host's atoms around a guest on a site of O next to Y on a site of Zr in monoclinic ZrO₂", "what_changes": "the guest and the charge, and with them at times the shape or the kind of site", "about": "These values are gathered from the members' own records, and the series may have further members that aren't given here. A pair of members is compared in the methods that have both. The methods disagree on it if two put it in opposite orders, each by more than any stated margin, and it's otherwise too close to tell if one is within that margin. Signs are counted likewise. A percentage is null where the mean size is within the margin. Agreement between methods doesn't show that they're right.", "quantities": [{"quantity": "the O 1s shift of any O that is bonded to H, or else of the defect's own O, or else of the one whose bonds it changes most, or if our count of bonds finds none, of the one within 5.5 Å that has the largest initial-state shift, against its own site in the perfect crystal (or, if it's on none, the mean of the sites), in eV", "methods_and_checks": ["Each is a ΔSCF shift in VASP, with a whole core hole, on r²SCAN's structure in a cell of 144 sites, and is positive for a higher binding energy. A small v is a vacancy. This method missed its lab check: r²SCAN's shifts of hosts' atoms were a mean 56% off those measured for the same bonds at surfaces, at interfaces and in films, mostly too large at charged defects and too small at neutral ones, and its shifts of guests were 89% off. That of Si–H in silicon had the wrong sign, and no metal's line was checked."], "members": [{"member": "C_O–Y_Zr(+3)", "note": "The O is on or near a site of its own, 1.3 Å from the nearest part of the defect, and has 1 C at 1.30 Å, 2 Zr at 2.27 to 2.57 Å and 1 Y at 2.29 Å. The empty site of O is of kind 2 of 2, which has 3 Zr at 2.05 to 2.16 Å in the perfect crystal.", "r²SCAN": 3.64, "HSE06": 3.77, "PBEsol": 3.49}, {"member": "C_O–Y_Zr(-1)", "note": "The O is on or near a site of its own, 2.2 Å from the nearest part of the defect, and has 2 Zr at 2.01 to 2.11 Å and 1 Y at 2.22 Å. The site of O that holds C is of kind 1 of 2, which has 4 Zr at 2.15 to 2.27 Å in the perfect crystal. Another O's initial-state shift in r²SCAN is the other way, +1.18 eV against this one's -0.59.", "r²SCAN": -0.57, "HSE06": -0.6, "PBEsol": -0.54}, {"member": "F_O–Y_Zr(0)", "note": "The O is on or near a site of its own, 2.2 Å from the nearest part of the defect, and has 2 Zr at 2.00 to 2.11 Å and 1 Y at 2.16 Å. The site of O that holds F is of kind 2 of 2, which has 3 Zr at 2.05 to 2.16 Å in the perfect crystal. Another O's initial-state shift in r²SCAN is the other way, +0.21 eV against this one's -0.27.", "r²SCAN": -0.19, "HSE06": -0.2, "PBEsol": -0.18}], "agreement": {"margin": 0.1, "all methods": {"on_each_member's_sign": {"agree": 3, "disagree": 0}, "on_each_pair's_order": {"agree": 3, "disagree": 0}}, "HSE06 against r²SCAN": {"on_each_member's_sign": {"agree": 3, "disagree": 0}, "on_each_pair's_order": {"agree": 3, "disagree": 0}, "mean_difference": 0.03, "mean_absolute_difference_as_percent_of_the_mean_size": 3.9, "mean_absolute_difference_in_changes_between_members_as_percent_of_their_mean_size": 3.8}, "PBEsol against r²SCAN": {"on_each_member's_sign": {"agree": 3, "disagree": 0}, "on_each_pair's_order": {"agree": 3, "disagree": 0}, "mean_difference": -0.0367, "mean_absolute_difference_as_percent_of_the_mean_size": 4.3, "mean_absolute_difference_in_changes_between_members_as_percent_of_their_mean_size": 4.3}}}]}